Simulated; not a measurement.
{"property": "wetting of a surface by a metal: the energies of its first pseudomorphic layers", "metal": "Ir", "substrate": "W(100)", "series": ["Whole layers on W(100), by the metal", "Whole layers of Ir, by the substrate"], "slab": "The slab was cut from the bulk crystal, and its lowest 2 atoms are held. Its cell has 10 atoms.", "method": "Plane-wave PAW DFT, with a dipole correction, a 15×15 k-mesh and 0.15 eV of Gaussian smearing, from which the energies are extrapolated to none. r²SCAN+rVV10 (cutoff 570 eV) chose the structures. PBEsol (420 eV), rev-vdW-DF2 (420 eV) and RPBE (420 eV) relaxed those again wherever they give a value, with no wider search. Each of these has its own lattice constant. In the DFT code each final energy had a search for lower electronic states with collinear spins, which doesn't try every magnetic order. There is no spin–orbit, zero-point or thermal term, and no vibrations were calculated. The free atom is in each method's lowest state, which needn't be the real atom's.", "search": "Each layer has one atom in the face's smallest cell. It was relaxed from each deep hollow of the best stack so far. Each method then relaxed the best again from a shifted start with no symmetry, while the other places may be saddles. The buried layer began as the first, with its atom and the substrate's top one swapped. The face's smallest cell allows nothing with a longer period, such as a slightly denser or looser layer, a dislocation, a ripple, or an alloy or antiferromagnetic order within a layer, any of which could lie lower. The clean face is unreconstructed too, which favours wetting where the real one reconstructs.", "definitions": "A layer's energy is the best stack's with it less the best without it, for each atom, over the unstrained bulk metal. If the first is negative, a whole layer is lower than large islands on this bare surface, so the metal wets it in equilibrium. If it's positive, this pseudomorphic layer alone doesn't wet.", "known_errors": "This method missed our own mark against measurements. In r²SCAN+rVV10 the first layer's sign gave the observed growth in 29 of 35 pairs, and wrongly said 'wets' in 1 and 'does not wet' in 5, while guessing that metals alone are wetted gets 29. Most of the latter misses are cobalt's. Real growth needn't be in equilibrium, and no nitride or carbide was among those pairs. On twelve of their own faces, metals' layers, which should be zero, were within 0.04 eV of it (about 1% of their cohesive energies). The smallest cell can hold a layer that isn't stable. Growing a stack layer by layer can miss a lower one. ", "doubts": ["Some of these results are doubtful; see the notes after them."], "layers'_energies_over_the_bulk_metal_eV": {"layer 1": {"r²SCAN+rVV10": -1.08, "PBEsol": -0.94, "rev-vdW-DF2": -0.97, "RPBE": -1.06}, "layer 2": {"r²SCAN+rVV10": 0.84, "PBEsol": 0.82, "rev-vdW-DF2": 0.78, "RPBE": 0.74}, "layer 3": {"r²SCAN+rVV10": 0.53, "PBEsol": 0.57, "rev-vdW-DF2": 0.52, "RPBE": 0.5}}, "agreement_on_the_sign": {"layer 1": "all 4 methods agree", "layer 2": "all 4 methods agree", "layer 3": "all 4 methods agree"}, "first_layer's_change_of_the_surface_energy_J_per_m2": {"r²SCAN+rVV10": -1.73, "PBEsol": -1.52, "rev-vdW-DF2": -1.54, "RPBE": -1.67}, "first_layer's_binding_against_free_atoms_eV": {"r²SCAN+rVV10": 8.66, "PBEsol": 9.32, "rev-vdW-DF2": 8.68, "RPBE": 7.59}, "first_layer_buried_under_the_substrate's_top_layer_over_lying_on_it_eV": {"r²SCAN+rVV10": 1.44, "PBEsol": 1.3, "rev-vdW-DF2": 1.3, "RPBE": 1.35}, "free_atom's_unpaired_electrons": {"r²SCAN+rVV10": 3.0, "PBEsol": 3.0, "rev-vdW-DF2": 3.0, "RPBE": 3.0}, "bulk_metal_cohesive_energy_eV": {"r²SCAN+rVV10": 7.58, "PBEsol": 8.38, "rev-vdW-DF2": 7.71, "RPBE": 6.53}, "in_r²SCAN+rVV10": {"surface_cell_ang": [[3.162, 0.0], [0.0, 3.162]], "bulk_metal": "fcc, with a = 3.834 Å", "principal_strains_of_the_layers_percent": {"against its own fcc (100)": [16.6, 16.6], "against bcc (100) at the same volume per atom": [3.9, 3.9]}, "clean_slab": {"work_function_eV": 4.2}, "with 1 layer": {"neighbours_beneath_from_the_first_layer_up": ["4 W at 2.56 Å and 1 W at 2.88 Å, and straight above W at a depth of 2.88 Å"], "bader_charges_from_the_first_layer_up_e": [-0.87], "Hirshfeld_moments_from_the_first_layer_up_muB": [0.2], "top_layer's_d_band_centre_within_-10_to_8_eV_of_the_Fermi_level_eV": -2.39, "work_function_eV": 5.26, "atoms_ang": ["W 0.000 0.000 2.000", "W 1.581 1.581 3.581", "W 0.000 0.000 5.148", "W 1.581 1.581 6.739", "W 0.000 0.000 8.302", "W 1.581 1.581 9.900", "W 0.000 0.000 11.457", "W 1.581 1.581 13.067", "W 0.000 0.000 14.621", "W 1.581 1.581 16.246", "Ir 3.162 3.162 17.499"]}, "with 2 layers": {"neighbours_beneath_from_the_first_layer_up": ["4 W at 2.57 Å and 1 W at 2.89 Å, and straight above W at a depth of 2.89 Å", "4 Ir at 2.63 Å and 1 W at 2.65 Å, and straight above W at a depth of 2.65 Å"], "bader_charges_from_the_first_layer_up_e": [-0.58, -0.25], "Hirshfeld_moments_from_the_first_layer_up_muB": [-0.01, -0.02], "top_layer's_d_band_centre_within_-10_to_8_eV_of_the_Fermi_level_eV": -1.78, "work_function_eV": 4.94, "atoms_ang": ["W 0.000 0.000 2.000", "W 1.581 1.581 3.581", "W 0.000 0.000 5.152", "W 1.581 1.581 6.733", "W 0.000 0.000 8.306", "W 1.581 1.581 9.892", "W 0.000 0.000 11.458", "W 1.581 1.581 13.052", "W 0.000 0.000 14.614", "W 1.581 1.581 16.228", "Ir 3.162 3.162 17.505", "Ir 4.742 4.742 18.881"]}, "with 3 layers": {"neighbours_beneath_from_the_first_layer_up": ["4 W at 2.58 Å and 1 W at 2.89 Å, and straight above W at a depth of 2.89 Å", "4 Ir at 2.73 Å and 1 W at 2.85 Å, and straight above W at a depth of 2.85 Å", "4 Ir at 2.56 Å and 1 Ir at 2.81 Å, and straight above Ir at a depth of 2.81 Å"], "bader_charges_from_the_first_layer_up_e": [-0.69, -0.08, -0.07], "Hirshfeld_moments_from_the_first_layer_up_muB": [0.14, 0.21, 0.72], "top_layer's_d_band_centre_within_-10_to_8_eV_of_the_Fermi_level_eV": -2.14, "work_function_eV": 5.07, "atoms_ang": ["W 0.000 0.000 2.000", "W 1.581 1.581 3.581", "W 0.000 0.000 5.150", "W 1.581 1.581 6.738", "W 0.000 0.000 8.307", "W 1.581 1.581 9.899", "W 0.000 0.000 11.464", "W 1.581 1.581 13.061", "W 0.000 0.000 14.626", "W 1.581 1.581 16.236", "Ir 3.162 3.162 17.516", "Ir 4.742 4.742 19.084", "Ir 6.323 6.323 20.322"]}, "with the buried layer": {"top_atoms_ang": ["W 1.581 1.581 13.074", "W 0.000 0.000 14.589", "Ir 1.581 1.581 16.227", "W 3.162 3.162 17.382"]}}, "notes_on_the_results": {"doubts": ["The clean slab is magnetic in r²SCAN+rVV10, which may be an artefact, and the energies there include whatever of that magnetism the metal quenches."]}, "run_times": ["r²SCAN+rVV10 relaxation of a bulk metal in the DFT code, 2 runs (1 atoms): 9 to 12 s each on 8 vCPUs (AMD EPYC).", "r²SCAN+rVV10 relaxation of a clean slab (10 atoms): 188 s on 16 vCPUs (AMD EPYC).", "r²SCAN+rVV10 relaxation of whole layers, with the search for lower states, in the DFT code, 4 runs (11 to 13 atoms): 254 to 531 s each on 8 vCPUs (AMD EPYC).", "r²SCAN+rVV10 relaxation of whole layers from a shifted start, with no symmetry, in the DFT code, 8 runs (11 to 13 atoms): 166 to 818 s each on 8 vCPUs (AMD EPYC).", "PBEsol relaxation of a bulk metal in the DFT code, 2 runs (1 atoms): 8 s each on 8 vCPUs (AMD EPYC).", "PBEsol relaxation of a clean slab (10 atoms): 10 s on 16 vCPUs (AMD EPYC).", "PBEsol relaxation of whole layers, with the search for lower states, in the DFT code, 4 runs (11 to 13 atoms): 72 to 115 s each on 8 vCPUs (AMD EPYC).", "PBEsol relaxation of whole layers from a shifted start, with no symmetry, in the DFT code, 4 runs (11 to 13 atoms): 42 to 90 s each on 8 vCPUs (AMD EPYC, Intel Xeon).", "rev-vdW-DF2 relaxation of a bulk metal in the DFT code, 2 runs (1 atoms): 7 to 12 s each on 8 vCPUs (AMD EPYC).", "rev-vdW-DF2 relaxation of a clean slab (10 atoms): 11 s on 16 vCPUs (AMD EPYC).", "rev-vdW-DF2 relaxation of whole layers, with the search for lower states, in the DFT code, 4 runs (11 to 13 atoms): 85 to 125 s each on 8 vCPUs (AMD EPYC).", "rev-vdW-DF2 relaxation of whole layers from a shifted start, with no symmetry, in the DFT code, 4 runs (11 to 13 atoms): 50 to 90 s each on 8 vCPUs (AMD EPYC, Intel Xeon).", "RPBE relaxation of a bulk metal in the DFT code, 2 runs (1 atoms): 7 to 9 s each on 8 vCPUs (AMD EPYC).", "RPBE relaxation of a clean slab (10 atoms): 12 s on 16 vCPUs (AMD EPYC).", "RPBE relaxation of whole layers, with the search for lower states, in the DFT code, 4 runs (11 to 13 atoms): 91 to 194 s each on 8 vCPUs (AMD EPYC).", "RPBE relaxation of whole layers from a shifted start, with no symmetry, in the DFT code, 4 runs (11 to 13 atoms): 54 to 69 s each on 8 vCPUs (AMD EPYC).", "r²SCAN+rVV10 single point of a clean slab, with the search for lower states, in the DFT code (10 atoms): 299 s on 16 vCPUs (AMD EPYC).", "r²SCAN+rVV10 states of a free atom in the DFT code (1 atoms): 242 s on 8 vCPUs (AMD EPYC).", "PBEsol single point of a clean slab, with the search for lower states, in the DFT code (10 atoms): 49 s on 16 vCPUs (AMD EPYC).", "PBEsol states of a free atom in the DFT code (1 atoms): 30 s on 8 vCPUs (AMD EPYC).", "rev-vdW-DF2 single point of a clean slab, with the search for lower states, in the DFT code (10 atoms): 43 s on 16 vCPUs (AMD EPYC).", "rev-vdW-DF2 states of a free atom in the DFT code (1 atoms): 164 s on 8 vCPUs (AMD EPYC).", "RPBE single point of a clean slab, with the search for lower states, in the DFT code (10 atoms): 49 s on 16 vCPUs (AMD EPYC).", "RPBE states of a free atom in the DFT code (1 atoms): 49 s on 8 vCPUs (AMD EPYC)."]}